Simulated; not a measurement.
{"material": "R-3m CuAlO₂(01-12) on F-43m VFeSb(100)", "family": "junctions of semiconductors and insulators", "design": {"substrate": "VFeSb", "film": "CuAlO2", "fit": 1}, "method": "One abrupt interface between two stoichiometric slabs in vacuum, at 0 K, with the film strained to the substrate. Indices are on the axes of each space group's standard setting. Each crystal was relaxed beforehand in r²SCAN+rVV10 in VASP. The learned potential PET-MAD ranked its faces and endings, and with D3 chose the arrangement, and but for magnetic metals and some other magnets set the film's thinning and inner displacements and each slab's far face, which DFT holds as they are. r²SCAN+rVV10 in our DFT code (PAW, 480 eV, dipole correction) relaxed up to 6 Å on each side of the interface, and the same atoms of each slab alone, for up to three pairs of endings. The values are those of the pair with the highest work of separation less the cost of its two cuts, which is the potential's less what the bare slabs gain in DFT. Band edges are those of the unstrained bulk crystals in HSE06, plus any spin–orbit shift from r²SCAN in VASP, lined up by the atoms' potentials in each slab's middle, and followed to the interface along any field there.", "check_against_measurements": {"summary": "The valence offsets were compared with published measurements on 103 pairs, whatever face was measured, and the conduction offsets on 40, many of them derived from measured gaps. They were 0.91 and 0.93 eV off (root mean square). Half of the valence offsets were within 0.38 eV, but 19 missed by over 1 eV, and the worst by 3.9 eV. Sorted afterwards, those with a face that is said to be made neutral by a partly filled plane, or with a warning of a field, did no better than predicting no change, and those with a gap of over 6 eV were about 1.2 eV off. The work and the dipole are unchecked. About a fifth of the library was added after this comparison: most of its magnets, ordered alloys and semimetals, every crystal of over 24 atoms, and those with Pr, Nd or a noble gas.", "properties": {"valence offset": {"bar": "missed, with a mean error in a change of 0.92 eV, against a bar of 0.35 and 1.76 for predicting no change", "least_change_taken_as_resolved": "0.95 eV"}, "conduction offset": {"bar": "missed, with a mean error in a change of 0.70 eV, against a bar of 0.35 and 1.42 for predicting no change", "least_change_taken_as_resolved": "0.95 eV"}}}, "known_limit": "Our DFT code often warns that a k-mesh, which is shifted off Γ, lacks the crystal's symmetry. For 107 bulk crystals with that warning, the HSE06 gaps were within 0.1 eV of VASP's. Its effect on the slabs is untested.", "warnings": ["Nothing tests how far the two crystals would react in time, or whether this interface could be grown. Other faces, endings or oxygen contents can give very different values."], "caution": "Some of these results are doubtful; see the notes after them.", "substrate": {"formula": "VFeSb", "space_group": "F-43m", "lattice_lengths_A": [5.738, 5.738, 5.738], "face": "(100)", "cells_in_the_ending": 2, "outer_planes_before_relaxing": "Fe, V₂Sb₂ at 1.4 Å, Fe₂ at 2.9 Å", "on_the_relaxed_bare_face": "each element's outermost atom lies at a depth of 0.0 Å for Fe, 0.9 Å for Sb and 1.3 Å for V", "hse06_gap_eV": 1.44, "r2scan_rvv10_gap_without_spin_orbit_coupling_eV": 0.6, "spin_orbit_coupling_included": true, "bare_ionisation_energy_eV": 4.61, "bare_electron_affinity_eV": 3.17}, "film": {"formula": "CuAlO2", "space_group": "R-3m", "lattice_lengths_A": [2.834, 2.834, 16.945], "face": "(01-12)", "cells_in_the_ending": 1, "outer_planes_before_relaxing": "O, CuAl at 0.5 Å, O at 1.0 Å, O at 2.4 Å", "on_the_relaxed_bare_face": "each element's outermost atom lies at a depth of 0.0 Å for O, 0.6 Å for Cu and 0.6 Å for Al", "note": "The lattice lengths are the unstrained crystal's, and the bare levels the strained film's.", "hse06_gap_eV": 3.5, "r2scan_rvv10_gap_without_spin_orbit_coupling_eV": 2.24, "spin_orbit_coupling_included": true, "bare_ionisation_energy_eV": 6.09, "bare_electron_affinity_eV": 2.59}, "fit": "2 cells of CuAlO₂(01-12) on 2 of VFeSb(100), with [01-1-1] along [001], in 32.9 Å² and 112 atoms; the film is strained by +1.2% and −2.4% in the plane and +0.9% along its normal", "values": {"valence_offset_eV": -1.51, "conduction_offset_eV": 0.54, "work_of_separation_J_per_m2": 1.28, "shortest_distance_across_A": 2.07, "interface_dipole_eV": -0.03, "alignment": "straddling (type I), with the lower conduction edge in VFeSb and the higher valence edge in VFeSb"}, "standard_errors": {}, "definitions": {"valence_offset_eV": "The film's valence edge less the substrate's.", "conduction_offset_eV": "The film's conduction edge less the substrate's.", "work_of_separation_J_per_m2": "The energy to part the interface into two relaxed slabs, with the film still strained.", "shortest_distance_across_A": "The shortest distance between an atom of the substrate and one of the film.", "interface_dipole_eV": "How far joining raises the film's levels against the substrate's, from where a common vacuum level puts them."}, "search": ["the learned potential PET-MAD, with D3's dispersion, relaxed 32 placings, and has a work of separation of 1.15 J/m² for this one", "VFeSb(100) is made neutral by a partly filled outer plane, and ends, before relaxing and in 2 cells of its face, in Fe, V₂Sb₂ at 1.4 Å, Fe₂ at 2.9 Å", "CuAlO₂ ends, before relaxing and in one cell of its face, in O, CuAl at 0.5 Å, O at 1.0 Å, O at 2.4 Å"], "other_endings": [], "bonding": "shortest distance across 2.07 Å (O–Fe, the film's atom first); contacts within 1.17 times their covalent radii and 0.7 Å of both atoms' shortest: O–Fe 3.0 per nm² at 2.07 Å, O–V 3.0 per nm² at 2.11 Å, Cu–Fe 6.1 per nm² at 2.39–2.54 Å, Cu–Sb 3.0 per nm² at 2.59 Å, Cu–V 3.0 per nm² at 3.17 Å", "structure": {"cell_A": [[4.058, 4.058, 0.0], [-4.058, 4.058, 0.0], [0.0, 0.0, 56.0]], "symbols": "Fe V Sb V Sb Fe Fe V Sb V Sb Fe Fe V Sb V Sb Fe Fe V Sb V Sb Fe Fe V Sb V Sb Fe Fe V Sb V Sb Fe Fe V Sb V Sb Fe Fe V Sb V Sb Fe O Cu Al O O Cu Al O O Cu Al O O Cu Al O O Cu Al O O Cu Al O O Cu Al O O Cu Al O O Cu Al O O Cu Al O O Cu Al O O Cu Al O O Cu Al O O Cu Al O O Cu Al O O Cu Al O", "substrate_atoms": 48, "positions_from_the_learned_potential_A": [[-0.0, 6.09, 7.21], [-1.72, 6.09, 8.52], [-0.01, 3.74, 8.14], [1.7, 6.09, 8.52], [-0.01, 0.32, 8.14], [-2.03, 4.06, 9.76], [2.02, 4.06, 9.76], [-0.0, 0.0, 11.14], [-2.03, 2.03, 11.24], [0.0, 4.06, 11.14], [2.03, 2.03, 11.24], [-0.0, 6.09, 12.63], [0.0, 2.03, 12.63], [2.03, 2.03, 14.07], [-0.0, 4.06, 14.07], [-2.03, 2.03, 14.07], [0.0, 0.0, 14.07], [-2.03, 4.06, 15.5], [2.03, 4.06, 15.5], [-4.06, 4.06, 16.94], [-2.03, 2.03, 16.94], [0.0, 4.06, 16.94], [2.03, 2.03, 16.94], [0.0, 6.09, 18.37], [0.0, 2.03, 18.37], [2.03, 2.03, 19.8], [0.0, 4.06, 19.8], [-2.03, 2.03, 19.8], [0.0, 0.0, 19.8], [-2.03, 4.06, 21.24], [2.03, 4.06, 21.24], [-4.06, 4.06, 22.67], [-2.03, 2.03, 22.67], [0.0, 4.06, 22.67], [2.03, 2.03, 22.67], [0.0, 6.09, 24.11], [0.0, 2.03, 24.11], [-2.01, 6.1, 25.57], [-0.01, 4.05, 25.54], [2.02, 6.08, 25.53], [-4.04, 4.07, 25.51], [-2.06, 4.11, 27.0], [2.08, 4.05, 26.95], [0.04, 0.19, 28.34], [1.76, 6.07, 28.38], [-0.04, 3.9, 28.32], [-1.82, 6.15, 28.53], [-0.09, 2.28, 29.53], [1.09, 6.73, 48.79], [-0.15, 5.49, 48.24], [-3.32, 4.34, 48.17], [-1.41, 4.23, 47.76], [-3.53, 4.13, 46.35], [-0.72, 6.95, 45.83], [-1.72, 3.92, 45.86], [-1.95, 5.71, 45.31], [-2.08, 3.56, 44.02], [0.74, 6.38, 43.47], [-2.3, 5.36, 43.47], [-0.49, 5.14, 42.94], [-2.63, 5.05, 41.64], [0.2, 7.86, 41.1], [-0.82, 4.82, 41.1], [-1.03, 6.63, 40.56], [-1.14, 4.5, 39.26], [-2.37, 3.26, 38.72], [-1.36, 6.31, 38.72], [0.45, 6.08, 38.18], [-1.68, 5.99, 36.88], [-2.92, 4.75, 36.34], [0.13, 5.76, 36.34], [-0.1, 7.56, 35.78], [-0.22, 5.4, 34.49], [-1.46, 4.17, 33.96], [-0.48, 7.18, 33.96], [-2.72, 2.95, 33.39], [-0.83, 6.82, 32.11], [-2.19, 5.8, 31.15], [1.02, 6.7, 31.58], [-3.47, 4.25, 30.78], [3.12, 4.7, 48.79], [1.88, 3.46, 48.24], [-1.3, 2.31, 48.17], [0.62, 2.2, 47.76], [-1.51, 2.1, 46.35], [1.31, 4.92, 45.83], [0.31, 1.89, 45.86], [0.08, 3.69, 45.31], [-0.05, 1.53, 44.02], [2.77, 4.35, 43.47], [-0.27, 3.34, 43.47], [1.54, 3.11, 42.94], [-0.6, 3.02, 41.64], [2.23, 5.83, 41.1], [1.21, 2.79, 41.1], [0.99, 4.6, 40.56], [0.89, 2.48, 39.26], [-0.34, 1.23, 38.72], [0.67, 4.28, 38.72], [2.48, 4.05, 38.18], [0.34, 3.96, 36.88], [-0.89, 2.72, 36.34], [2.15, 3.74, 36.34], [1.93, 5.54, 35.77], [1.79, 3.39, 34.5], [0.56, 2.14, 33.98], [1.57, 5.19, 33.97], [-0.67, 0.89, 33.43], [1.25, 4.87, 32.07], [0.01, 3.58, 31.67], [3.07, 4.61, 31.65], [-1.23, 2.34, 31.11]], "relaxed_positions_A": [[-0.0, 6.09, 7.21], [-1.72, 6.09, 8.52], [-0.01, 3.74, 8.14], [1.7, 6.09, 8.52], [-0.01, 0.32, 8.14], [-2.03, 4.06, 9.76], [2.02, 4.06, 9.76], [-0.0, 0.0, 11.14], [-2.03, 2.03, 11.24], [0.0, 4.06, 11.14], [2.03, 2.03, 11.24], [0.0, 6.09, 12.63], [0.0, 2.03, 12.63], [2.03, 2.03, 14.07], [0.0, 4.06, 14.07], [-2.03, 2.03, 14.07], [0.0, 0.0, 14.07], [-2.03, 4.06, 15.5], [2.03, 4.06, 15.5], [-4.06, 4.06, 16.94], [-2.03, 2.03, 16.94], [0.0, 4.06, 16.94], [2.03, 2.03, 16.94], [0.0, 6.09, 18.37], [0.0, 2.03, 18.37], [2.03, 2.03, 19.8], [0.0, 4.06, 19.8], [-2.03, 2.03, 19.8], [0.0, 0.0, 19.8], [-2.03, 4.06, 21.24], [2.03, 4.06, 21.24], [-4.06, 4.06, 22.67], [-2.03, 2.03, 22.67], [0.0, 4.06, 22.67], [2.03, 2.03, 22.67], [0.0, 6.09, 24.11], [0.0, 2.03, 24.11], [-2.01, 6.08, 25.57], [-0.01, 4.04, 25.55], [2.03, 6.06, 25.53], [-4.03, 4.05, 25.52], [-2.08, 4.04, 27.01], [2.08, 3.97, 26.94], [0.13, 0.08, 28.44], [1.93, 5.99, 28.35], [0.07, 3.91, 28.42], [-1.77, 6.06, 28.49], [0.02, 2.28, 29.55], [1.11, 6.99, 48.83], [-0.13, 5.74, 48.29], [-3.3, 4.6, 48.22], [-1.39, 4.48, 47.81], [-3.51, 4.39, 46.4], [-0.7, 7.2, 45.88], [-1.7, 4.18, 45.91], [-1.93, 5.97, 45.36], [-2.06, 3.82, 44.07], [0.76, 6.63, 43.52], [-2.28, 5.62, 43.52], [-0.47, 5.4, 42.98], [-2.61, 5.3, 41.69], [0.22, 8.12, 41.15], [-0.8, 5.08, 41.15], [-1.01, 6.88, 40.61], [-1.12, 4.76, 39.31], [-2.35, 3.52, 38.77], [-1.34, 6.56, 38.77], [0.47, 6.34, 38.23], [-1.66, 6.25, 36.93], [-2.89, 5.0, 36.39], [0.15, 6.02, 36.39], [-0.08, 7.82, 35.84], [-0.21, 5.65, 34.58], [-1.44, 4.4, 34.0], [-0.46, 7.44, 34.02], [-2.71, 3.21, 33.42], [-0.83, 7.03, 32.26], [-2.16, 6.4, 31.03], [0.97, 6.89, 31.62], [-3.75, 4.22, 30.55], [3.14, 4.96, 48.83], [1.9, 3.72, 48.29], [-1.27, 2.57, 48.22], [0.64, 2.45, 47.81], [-1.48, 2.36, 46.4], [1.33, 5.17, 45.88], [0.33, 2.15, 45.91], [0.1, 3.94, 45.36], [-0.03, 1.79, 44.07], [2.79, 4.61, 43.52], [-0.25, 3.59, 43.52], [1.56, 3.37, 42.98], [-0.58, 3.27, 41.69], [2.25, 6.09, 41.15], [1.23, 3.05, 41.15], [1.02, 4.85, 40.61], [0.91, 2.73, 39.31], [-0.32, 1.49, 38.77], [0.69, 4.53, 38.77], [2.5, 4.31, 38.23], [0.36, 4.22, 36.93], [-0.87, 2.98, 36.39], [2.18, 3.99, 36.39], [1.96, 5.8, 35.83], [1.8, 3.63, 34.56], [0.56, 2.4, 33.99], [1.58, 5.44, 34.0], [-0.66, 1.13, 33.43], [1.17, 5.08, 32.16], [-0.05, 3.8, 31.59], [2.98, 4.79, 31.67], [-1.32, 2.51, 31.11]], "largest_force_eV_per_A": 0.022}, "notes_on_the_results": {"warnings": ["Alone, the slab of VFeSb has states deep in its gap, as a face that isn't fully reconstructed does. Its bare levels, the dipole and the work may therefore be far from a real surface's, and so may the line-up where the crystals hardly bond.", "The joined cell has next to no gap in r²SCAN, so the offsets depend on how the states there are filled.", "The crystals have begun to react or mix, and the values include that. These atoms have lost at least half of their shortest bonds to their own crystal, and are bonded to the other: 1 Cu of CuAlO₂ (from O to Fe)."]}, "run_times": ["structure search with the learned potential PET-MAD and D3 (112 atoms): 346 s on 16 vCPUs (AMD EPYC).", "r²SCAN+rVV10 potentials and edges of a bulk crystal in our DFT code, 2 runs (3 to 4 atoms): 5 to 7 s each on 16 vCPUs (AMD EPYC, Intel Xeon).", "HSE06 band edges of a bulk crystal in our DFT code, 2 runs (3 to 4 atoms): 6 to 13 s each on 16 vCPUs (AMD EPYC).", "r²SCAN+rVV10 relaxation of a slab in our DFT code, 3 runs (48 to 112 atoms): 74 to 1,836 s each on 16 vCPUs (AMD EPYC, Intel Xeon).", "r²SCAN+rVV10 single point of a slab in our DFT code, 3 runs (48 to 112 atoms): 39 to 204 s each on 16 vCPUs (AMD EPYC, Intel Xeon)."]}